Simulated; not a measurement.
{"reaction": "Ru(C2H5)Cp(CO) + CH4 → RuH(C2H5)(CH3)Cp(CO)", "what": "Oxidative addition in the gas: the metal inserts into the C–H bond of CH4.", "abbreviations": {"Cp": "cyclopentadienyl, C5H5"}, "about": "One reaction of two uncharged molecules in the gas. The first is a precursor for atomic layer or chemical vapour deposition, a fragment of one or the product of its earlier exchanges, and the other a co-reactant, etchant, by-product or radical that it may meet. Such reactions run where doses overlap, and are only analogues of those on a surface. The reaction was listed by rule, so the same pair may react faster in another way, and its molecules may never have been made. Each is taken as a monomer, though some, such as BH3 and many of Al's, dimerise. Formulas show which atoms are joined, and no multiple bonds.", "method": {"program": "PySCF 2.15.1, in Gaussian basis sets with density fitting. Elements beyond Kr have scalar-relativistic core potentials, and lighter ones no relativity.", "search": "The learned potential OrbMol-v2 searched each molecule's shapes, conformers and spins. It sought the path from random guesses with the bonds half made, and by drawing the free molecules together, and followed each saddle down on both sides. Isomers of one complex are taken to interconvert freely.", "structures": "The lowest few forms of each molecule and the lowest path's saddles were relaxed in ωB97X-D3(BJ), in def2-TZVP with def2-SVP on C and H. So were that path's intermediates, and the reactants' complex and the deepest one where the potential binds them by over 34 kJ/mol, in one whole spin. That functional also gave the harmonic vibrations (by finite differences), the dipoles, the Mayer bond orders and the Hirshfeld charges, whose free atoms are spherical, spin-restricted Hartree–Fock ones.", "energies": "Single points on those structures in def2-TZVPD, with no counterpoise correction. ωB97M-V is the main method, and each molecule has the spin that is lowest in it. Open shells are unrestricted, and so is a singlet saddle, pair's complex or molecule with a partly filled d shell, where ωB97X-D3(BJ) finds that lower. Those states were tested for stability only in that functional, from which the others start. The d⁰ molecules of Cr, Ru and Os were tested too, unless a doubt says otherwise, but are taken as open shells only where all four functionals prefer that by 8 kJ/mol or more, since exact exchange favours it. Other singlet molecules are restricted and untested. r²SCAN has no exact exchange, and usually puts barriers too low. Spin–orbit coupling is left out, but for the levels of free O, OH and halogen atoms, which are from separate first-order PBE0 runs in our DFT code.", "thermal_terms": "Ideal gases at 1 bar, of rigid rotors with unscaled harmonic vibrations, each in one conformer. The entropy of modes under about 100 cm⁻¹ is damped by Grimme's formula. All the methods share these terms.", "rates": "Transition-state theory from the free reactants over each saddle, with Eckart's tunnelling. That is in series with their meeting, as hard spheres 5 Å across, and with the products' parting, by detailed balance with such a meeting (or for a single product, with its falling apart at kT/h). They're forward rates, in the limit of high pressure, with any complex in a steady state. An error of 10 kJ/mol changes one eightfold at 300 °C. The shared entropies' error can be tenfold too, and isn't in the spread."}, "known_errors": ["Against measurements on small molecules, ωB97M-V missed three of our five marks. Its reaction enthalpies are off by 7 kJ/mol on average (8%) in 27 cases with no transition metal, which passed, and by 20 (24%) in 14 with one, which missed. Its 16 rates of abstraction are off threefold on average, which passed. Its 12 other rates are off twentyfold, and their changes between like cases by 106%, which missed. The worst are its only two of transition metals: Ti(NMe2)4 with NH3 is ten million times too slow, for no known reason, and Fe(CO)4 with H2, which changes spin, 20,000 times too fast. Its 20 activation energies are off by 7 kJ/mol (42%), which missed. In that order CCSD(T), which lacks that Ti case, is off by 6%, 16%, elevenfold, eightfold and 21%. Four more cases have no calculated rate. Nearly all the rates are of silanes and germanes, and none is of Mo, W, Ru, Rh or Ir, nor of an exchange between centres, a silylation, an addition to an oxo or a transfer of O.", "In 47 random cases with a rate, most of them small, a separate search from other random starts gave one over ten times higher in 1 (2%), by 300,000 times, and over ten times lower in 2.", "DFT refines only the potential's lowest saddle for a stage, unless that fails. "], "molecules": {"Ru(C2H5)Cp(CO)": {"spin": "singlet", "charges_e": ["Ru +0.29"], "dipole_D": 2.5, "symmetry_number": 1}, "CH4": {"spin": "singlet", "reacting_bonds": ["C–H 1.10 Å, order 1.00"], "dipole_D": 0.0, "symmetry_number": 12}, "RuH(C2H5)(CH3)Cp(CO)": {"spin": "singlet", "reacting_bonds": ["Ru–C 2.13 Å, order 0.91", "Ru–H 1.57 Å, order 0.75"], "charges_e": ["Ru +0.37"], "dipole_D": 2.83, "symmetry_number": 1}}, "the_parted_bond_in_the_product": "C–H 2.08 Å, order 0.07", "reaction_enthalpy_at_298_K_kJ_mol": {"ωB97M-V": 63.1, "PW6B95-D3(BJ)": 72.9, "PBE0-D3(BJ)": 61.4, "r²SCAN-D4": 49.9, "range": "23.0 kJ/mol, 37% of their mean size", "signs": "agree"}, "of_which_zero_point_kJ_mol": 8.1, "reaction_entropy_at_298_K_J_mol_K": -143.9, "ωB97M-V_reaction_free_energy_at_1_bar_kJ_mol": {"100 °C": 116.9, "200 °C": 131.1, "300 °C": 145.1, "400 °C": 158.9}, "paths": [{"whole_spin": "singlet", "tries": 192, "path": "The lowest found. A lower one may exist.", "stages": [{"saddle_between": "the reactants' complex and an intermediate with both the old and the new bonds, by descents in DFT", "imaginary_mode_cm-1": "82i", "enthalpy_over_the_free_reactants_at_298_K_kJ_mol": {"ωB97M-V": 58.2, "PW6B95-D3(BJ)": 58.3, "PBE0-D3(BJ)": 58.1, "r²SCAN-D4": 54.5, "range": "3.8 kJ/mol, 7% of their mean size", "signs": "agree"}, "of_which_zero_point_kJ_mol": 2.3, "entropy_at_298_K_J_mol_K": -87.0, "parting": ["C–H 1.10 Å, order 0.97"], "forming": ["Ru–C 3.45 Å, order 0.05", "Ru–H 2.47 Å, order 0.05"], "charge_on_the_first_reactants_atoms_e": 0.0, "structure_Å": "Ru 0.00 0.00 0.00; C 0.46 1.19 -1.64; H -0.14 2.10 -1.78; H 0.40 0.61 -2.57; C 1.93 1.56 -1.35; H 2.56 0.68 -1.20; H 2.38 2.12 -2.19; H 2.02 2.21 -0.46; C -1.66 -1.29 0.31; H -2.64 -0.92 0.62; C -1.21 -1.40 -1.05; H -1.78 -1.12 -1.94; C 0.11 -1.96 -1.02; H 0.74 -2.18 -1.88; C 0.44 -2.19 0.35; H 1.40 -2.57 0.71; C -0.65 -1.84 1.18; H -0.71 -1.93 2.26; C -0.80 1.46 0.83; O -1.37 2.32 1.35; C 2.76 0.67 1.95; H 3.67 0.68 1.34; H 1.99 0.04 1.47; H 2.37 1.69 2.07; H 2.97 0.24 2.94"}, {"saddle_between": "an intermediate with both the old and the new bonds and the product, by descents on the potential, whose saddle is like this one", "imaginary_mode_cm-1": "696i", "enthalpy_over_the_free_reactants_at_298_K_kJ_mol": {"ωB97M-V": 71.3, "PW6B95-D3(BJ)": 80.1, "PBE0-D3(BJ)": 67.5, "r²SCAN-D4": 59.1, "range": "21.0 kJ/mol, 30% of their mean size", "signs": "agree"}, "of_which_zero_point_kJ_mol": 3.9, "entropy_at_298_K_J_mol_K": -142.8, "parting": ["C–H 1.59 Å, order 0.27"], "forming": ["Ru–C 2.19 Å, order 0.72", "Ru–H 1.57 Å, order 0.64"], "charge_on_the_first_reactants_atoms_e": 0.08, "structure_Å": "Ru 0.00 0.00 0.00; C 0.12 -1.10 -1.83; H 0.39 -0.37 -2.61; H 0.95 -1.82 -1.79; C -1.17 -1.83 -2.23; H -1.04 -2.36 -3.19; H -1.46 -2.58 -1.48; H -2.02 -1.14 -2.35; C -0.50 1.99 0.93; H 0.14 2.47 1.67; C -0.42 2.18 -0.49; H 0.29 2.82 -1.02; C -1.43 1.38 -1.09; H -1.61 1.29 -2.16; C -2.12 0.67 -0.06; H -2.97 0.00 -0.20; C -1.55 1.07 1.20; H -1.87 0.74 2.18; C -0.05 -1.69 0.73; O -0.09 -2.75 1.17; C 2.13 0.14 -0.49; H 1.31 0.05 0.87; H 2.79 0.80 0.11; H 2.09 0.57 -1.50; H 2.61 -0.85 -0.54"}], "lowest_complexes_found": [{"what": "an intermediate with both the old and the new bonds", "enthalpy_over_the_free_reactants_at_298_K_kJ_mol": {"ωB97M-V": 37.7, "PW6B95-D3(BJ)": 43.9, "PBE0-D3(BJ)": 40.9, "r²SCAN-D4": 39.5, "range": "6.2 kJ/mol, 15% of their mean size", "signs": "agree"}, "entropy_at_298_K_J_mol_K": -118.2, "parting": ["C–H 1.14 Å, order 0.81"], "forming": ["Ru–C 2.57 Å, order 0.24", "Ru–H 1.87 Å, order 0.18"], "charge_on_the_first_reactants_atoms_e": -0.05}]}], "rates": {"°C": [100, 200, 300, 400], "log10_rate_constant_cm3_per_molecule_and_s": {"ωB97M-V": [-23.8, -21.5, -20.0, -18.9], "PW6B95-D3(BJ)": [-25.0, -22.5, -20.8, -19.6], "PBE0-D3(BJ)": [-23.3, -21.2, -19.7, -18.7], "r²SCAN-D4": [-22.1, -20.2, -18.9, -18.0], "range": [2.9, 2.3, 1.9, 1.6]}, "ωB97M-V_log10_chance_per_collision": [-14.5, -12.3, -10.9, -9.8], "ωB97M-V_limited_at_300_°C_by": "a saddle", "ωB97M-V_tunnelling_factor_at_the_highest_saddle": [1.3, 1.2, 1.1, 1.1]}, "doubts": ["A single product has to lose its energy in collisions, so at a reactor's low pressure the rate can be far lower, or the product may fall apart in another way.", "Some of these results are doubtful; see the notes after them."], "notes_on_the_results": {"doubts": ["DFT didn't confirm the potential's lowest saddle for a stage of the singlet path, so the one given is from its next, which was up to 39 kJ/mol higher."]}, "run_times": ["search over shapes, conformers and spins, with the learned potential OrbMol-v2, 2 runs (5 to 20 atoms): 9 to 138 s each on 4 vCPUs (AMD EPYC, Intel Xeon).", "ωB97X-D3(BJ) relaxations and vibrations, and single points in four functionals, in PySCF, 2 runs (20 to 25 atoms): 1,433 to 6,084 s each on 8 vCPUs (AMD EPYC).", "ωB97X-D3(BJ) relaxations and vibrations, and single points in four functionals, in PySCF (5 atoms): 15 s on 4 vCPUs (AMD EPYC).", "search over shapes, conformers and spins, with the learned potential OrbMol-v2 (25 atoms): 197 s on 16 vCPUs (AMD EPYC).", "search for a reaction's path, with the learned potential OrbMol-v2, 2 runs (25 atoms): 1,193 to 1,311 s each on 16 vCPUs (AMD EPYC).", "ωB97X-D3(BJ) saddle search and vibrations, and single points in four functionals, in PySCF, 2 runs (25 atoms): 1,994 to 13,780 s each on 8 vCPUs (Intel Xeon).", "ωB97X-D3(BJ) relaxation of a complex, its vibrations, and single points in four functionals, in PySCF (25 atoms): 3,488 s on 8 vCPUs (Intel Xeon)."]}